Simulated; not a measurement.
{"reaction": "Ni(tmeda)Cl2 + CH3 → Ni(CH3N(CH3)CH2CHN(CH3)CH3)Cl2 + CH4", "what": "Abstraction in the gas: CH3 takes H from C.", "abbreviations": {"tmeda": "tetramethylethylenediamine, C6H16N2"}, "about": "One reaction of two uncharged molecules in the gas. The first is a precursor for atomic layer or chemical vapour deposition, a fragment of one or the product of its earlier exchanges, and the other a co-reactant, etchant, by-product or radical that it may meet. Such reactions run where doses overlap, and are only analogues of those on a surface. The reaction was listed by rule, so the same pair may react faster in another way, and its molecules may never have been made. Each is taken as a monomer, though some, such as BH3 and many of Al's, dimerise. Formulas show which atoms are joined, and no multiple bonds.", "method": {"program": "PySCF 2.15.1, in Gaussian basis sets with density fitting. Elements beyond Kr have scalar-relativistic core potentials, and lighter ones no relativity.", "search": "The learned potential OrbMol-v2 searched each molecule's shapes, conformers and spins. It sought the path from random guesses with the bonds half made, and by drawing the free molecules together, and followed each saddle down on both sides. Isomers of one complex are taken to interconvert freely.", "structures": "The lowest few forms of each molecule and the lowest path's saddles were relaxed in ωB97X-D3(BJ), in def2-TZVP with def2-SVP on C and H. So were that path's intermediates, and the reactants' complex and the deepest one where the potential binds them by over 34 kJ/mol, in one whole spin. That functional also gave the harmonic vibrations (by finite differences), the dipoles, the Mayer bond orders and the Hirshfeld charges, whose free atoms are spherical, spin-restricted Hartree–Fock ones.", "energies": "Single points on those structures in def2-TZVPD, with no counterpoise correction. ωB97M-V is the main method, and each molecule has the spin that is lowest in it. Open shells are unrestricted, and so is a singlet saddle, pair's complex or molecule with a partly filled d shell, where ωB97X-D3(BJ) finds that lower. Those states were tested for stability only in that functional, from which the others start. The d⁰ molecules of Cr, Ru and Os were tested too, unless a doubt says otherwise, but are taken as open shells only where all four functionals prefer that by 8 kJ/mol or more, since exact exchange favours it. Other singlet molecules are restricted and untested. r²SCAN has no exact exchange, and usually puts barriers too low. Spin–orbit coupling is left out, but for the levels of free O, OH and halogen atoms, which are from separate first-order PBE0 runs in our DFT code.", "thermal_terms": "Ideal gases at 1 bar, of rigid rotors with unscaled harmonic vibrations, each in one conformer. The entropy of modes under about 100 cm⁻¹ is damped by Grimme's formula. All the methods share these terms.", "rates": "Transition-state theory from the free reactants over each saddle, with Eckart's tunnelling. That is in series with their meeting, as hard spheres 5 Å across, and with the products' parting, by detailed balance with such a meeting (or for a single product, with its falling apart at kT/h). They're forward rates, in the limit of high pressure, with any complex in a steady state. An error of 10 kJ/mol changes one eightfold at 300 °C. The shared entropies' error can be tenfold too, and isn't in the spread."}, "known_errors": ["Against measurements on small molecules, ωB97M-V missed three of our five marks. Its reaction enthalpies are off by 7 kJ/mol on average (8%) in 27 cases with no transition metal, which passed, and by 20 (24%) in 14 with one, which missed. Its 16 rates of abstraction are off threefold on average, which passed. Its 12 other rates are off twentyfold, and their changes between like cases by 106%, which missed. The worst are its only two of transition metals: Ti(NMe2)4 with NH3 is ten million times too slow, for no known reason, and Fe(CO)4 with H2, which changes spin, 20,000 times too fast. Its 20 activation energies are off by 7 kJ/mol (42%), which missed. In that order CCSD(T), which lacks that Ti case, is off by 6%, 16%, elevenfold, eightfold and 21%. Four more cases have no calculated rate. Nearly all the rates are of silanes and germanes, and none is of Mo, W, Ru, Rh or Ir, nor of an exchange between centres, a silylation, an addition to an oxo or a transfer of O.", "In 47 random cases with a rate, most of them small, a separate search from other random starts gave one over ten times higher in 1 (2%), by 300,000 times, and over ten times lower in 2.", "DFT refines only the potential's lowest saddle for a stage, unless that fails. "], "molecules": {"Ni(tmeda)Cl2": {"spin": "triplet", "reacting_bonds": ["C–H 1.11 Å, order 0.93"], "charges_e": ["Ni +0.28", "C -0.02"], "dipole_D": 8.09, "symmetry_number": 2}, "CH3": {"spin": "doublet", "dipole_D": 0.0, "symmetry_number": 6}, "Ni(CH3N(CH3)CH2CHN(CH3)CH3)Cl2": {"spin": "doublet", "charges_e": ["Ni +0.19"], "dipole_D": 7.64, "symmetry_number": 1}, "CH4": {"spin": "singlet", "reacting_bonds": ["C–H 1.10 Å, order 1.00"], "dipole_D": 0.0, "symmetry_number": 12}}, "reaction_enthalpy_at_298_K_kJ_mol": {"ωB97M-V": -63.6, "PW6B95-D3(BJ)": -90.0, "PBE0-D3(BJ)": -77.6, "r²SCAN-D4": -92.2, "range": "28.6 kJ/mol, 35% of their mean size", "signs": "agree"}, "of_which_zero_point_kJ_mol": 3.3, "reaction_entropy_at_298_K_J_mol_K": 9.0, "ωB97M-V_reaction_free_energy_at_1_bar_kJ_mol": {"100 °C": -66.6, "200 °C": -66.8, "300 °C": -66.8, "400 °C": -66.6}, "paths": [{"whole_spin": "doublet", "tries": 176, "path": "The lowest that one search found. A lower one may exist.", "another_search": "Those tries were in two searches, and the other's path is 8.4 powers of ten slower at 300 °C in ωB97M-V.", "stages": [{"saddle_between": "the reactants' complex and the products' complex, by descents in DFT", "imaginary_mode_cm-1": "1779i", "enthalpy_over_the_free_reactants_at_298_K_kJ_mol": {"ωB97M-V": 42.7, "PW6B95-D3(BJ)": 31.0, "PBE0-D3(BJ)": 26.0, "r²SCAN-D4": 22.1, "range": "20.6 kJ/mol, 68% of their mean size", "signs": "agree"}, "of_which_zero_point_kJ_mol": -3.5, "entropy_at_298_K_J_mol_K": -139.2, "parting": ["C–H 1.31 Å, order 0.50"], "forming": ["C–H 1.40 Å, order 0.54"], "charge_on_the_first_reactants_atoms_e": 0.01, "spin_on_them": 1.52}]}], "rates": {"°C": [100, 200, 300, 400], "log10_rate_constant_cm3_per_molecule_and_s": {"ωB97M-V": [-18.7, -17.8, -17.1, -16.5], "PW6B95-D3(BJ)": [-17.2, -16.5, -16.0, -15.6], "PBE0-D3(BJ)": [-16.5, -16.0, -15.6, -15.2], "r²SCAN-D4": [-16.0, -15.6, -15.2, -14.9], "range": [2.7, 2.2, 1.9, 1.6]}, "ωB97M-V_log10_chance_per_collision": [-9.5, -8.6, -7.9, -7.4], "ωB97M-V_limited_at_300_°C_by": "a saddle", "ωB97M-V_tunnelling_factor_at_the_highest_saddle": [11.0, 4.0, 2.5, 1.9]}, "doubts": ["Some of these results are doubtful; see the notes after them."], "notes_on_the_results": {"doubts": ["Ni(CH3N(CH3)CH2CHN(CH3)CH3)Cl2 mixes spins (⟨S²⟩ is 1.17 in ωB97M-V, for 0.75), so one determinant describes it poorly, and nothing was projected out.", "The doublet saddle mixes spins (⟨S²⟩ is 1.74 in ωB97M-V, for 0.75), so one determinant describes it poorly, and nothing was projected out.", "A complex mixes spins (⟨S²⟩ is 0.96 in ωB97M-V, for 0.75), so one determinant describes it poorly, and nothing was projected out."]}, "run_times": ["search over shapes, conformers and spins, with the learned potential OrbMol-v2, 2 runs (26 to 27 atoms): 125 to 150 s each on 16 vCPUs (AMD EPYC, Intel Xeon).", "ωB97X-D3(BJ) relaxations and vibrations, and single points in four functionals, in PySCF, 2 runs (26 to 27 atoms): 5,583 to 8,752 s each on 16 vCPUs (Intel Xeon).", "search over shapes, conformers and spins, with the learned potential OrbMol-v2, 2 runs (4 to 5 atoms): 9 to 13 s each on 4 vCPUs (AMD EPYC, Intel Xeon).", "ωB97X-D3(BJ) relaxations and vibrations, and single points in four functionals, in PySCF, 2 runs (4 to 5 atoms): 15 to 17 s each on 4 vCPUs (AMD EPYC).", "search for a reaction's path, with the learned potential OrbMol-v2, 2 runs (31 atoms): 1,418 to 2,373 s each on 16 vCPUs (AMD EPYC).", "ωB97X-D3(BJ) saddle search and vibrations, and single points in four functionals, in PySCF, 2 runs (31 atoms): 11,971 to 14,923 s each on 16 vCPUs (AMD EPYC, Intel Xeon).", "ωB97X-D3(BJ) relaxation of a complex, its vibrations, and single points in four functionals, in PySCF, 2 runs (31 atoms): 6,357 to 12,462 s each on 16 vCPUs (AMD EPYC, Intel Xeon)."]}